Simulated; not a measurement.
{"series": "Single impacts of O at 5 eV on fluorinated monoclinic HfO₂(-111), with 18.3 F per nm², along the normal", "what_changes": "the aim", "about": "These values are gathered from the members' own records, and the series may have further members that aren't given here. A pair of members is compared in the methods that have both. The methods disagree on it if two put it in opposite orders, each by more than any stated margin, and it's otherwise too close to tell if one is within that margin. Signs are counted likewise. A percentage is null where the mean size is within the margin. Agreement between methods doesn't show that they're right.", "quantities": [{"quantity": "the share of its energy that the projectile takes away, in %", "methods_and_checks": ["Each value is from one trajectory of a neutral atom into a slab at rest, by Born–Oppenheimer dynamics in VASP in the functional that is named. It hasn't been checked against measurements. The periodic cells are small, which can change what leaves and the damage. Such cells were tested against much larger ones with Ar, on a learned potential. Where either cell lost an atom off its top, both lost as many in about 70%. The counts of broken bonds differed by 28% of their mean. Bonds are judged by distance."], "members": [{"member": "a point 0.1 Å from the highest Hf atom", "note": "In r²SCAN: The O stays, and once relaxed lies 1.9 Å above the host's top, bonded to 1 Hf and 1 F (1.40 to 1.98 Å). Nothing leaves within 703 fs. Once relaxed, atoms of the slab that have moved by over 1 Å: 1 F (it began 1.8 Å above the host's top). The furthest move is 1.31 Å. Bonds between its remaining atoms that are broken: 2 Hf–F. New ones: none. Its own record lists a doubt.", "r²SCAN": 0.0}, {"member": "point 1 of an evenly scattered sequence", "note": "In r²SCAN: The O stays, and once relaxed lies 0.9 Å above the host's top, bonded to 3 Hf and 1 O (1.48 to 2.92 Å). Nothing leaves within 323 fs. Once relaxed, atoms of the slab that have moved by over 1 Å: none. The furthest move is 0.70 Å. Bonds between its remaining atoms that are broken: 2 Hf–O. New ones: none. Its own record lists a doubt.", "r²SCAN": 0.0, "PBEsol": 0.0}]}, {"quantity": "the projectile's greatest depth beneath the host's highest atom, in Å", "methods_and_checks": ["Each value is from one trajectory of a neutral atom into a slab at rest, by Born–Oppenheimer dynamics in VASP in the functional that is named. It hasn't been checked against measurements."], "members": [{"member": "a point 0.1 Å from the highest Hf atom", "note": "Its own record lists a doubt.", "r²SCAN": -1.14}, {"member": "point 1 of an evenly scattered sequence", "note": "Its own record lists a doubt.", "r²SCAN": -0.15, "PBEsol": -0.43}]}, {"quantity": "the greatest kinetic energy of any of the slab's atoms, in eV", "methods_and_checks": ["Each value is from one trajectory of a neutral atom into a slab at rest, by Born–Oppenheimer dynamics in VASP in the functional that is named. It hasn't been checked against measurements."], "members": [{"member": "a point 0.1 Å from the highest Hf atom", "note": "Its own record lists a doubt.", "r²SCAN": 2.3}, {"member": "point 1 of an evenly scattered sequence", "note": "Its own record lists a doubt.", "r²SCAN": 1.29, "PBEsol": 0.99}]}, {"quantity": "the potential energy at the step with the greatest force on the projectile, in eV", "methods_and_checks": ["Single points in VASP on structures from one r²SCAN trajectory for each member, counted from the slab at rest and the projectile far away. All the methods share those structures, and what an impact leaves is partly chance, so their agreement doesn't make a jump between members a trend. No such energy has been checked against a measurement."], "members": [{"member": "a point 0.1 Å from the highest Hf atom", "note": "Its own record lists a doubt.", "r²SCAN": 3.55, "r²SCAN+rVV10": 3.46, "PBEsol": 2.51, "RPBE": 3.49}, {"member": "point 1 of an evenly scattered sequence", "note": "Its own record lists a doubt.", "r²SCAN": 2.62, "r²SCAN+rVV10": 2.44, "PBEsol": 1.65, "RPBE": 3.21}], "agreement": {"margin": 0.2, "all methods": {"on_each_member's_sign": {"agree": 2, "disagree": 0}, "on_each_pair's_order": {"agree": 1, "disagree": 0}}, "r²SCAN+rVV10 against r²SCAN": {"on_each_member's_sign": {"agree": 2, "disagree": 0}, "on_each_pair's_order": {"agree": 1, "disagree": 0}, "mean_difference": -0.135, "mean_absolute_difference_as_percent_of_the_mean_size": 4.4, "mean_absolute_difference_in_changes_between_members_as_percent_of_their_mean_size": 9.7}, "PBEsol against r²SCAN": {"on_each_member's_sign": {"agree": 2, "disagree": 0}, "on_each_pair's_order": {"agree": 1, "disagree": 0}, "mean_difference": -1.01, "mean_absolute_difference_as_percent_of_the_mean_size": 32.6, "mean_absolute_difference_in_changes_between_members_as_percent_of_their_mean_size": 7.5}, "RPBE against r²SCAN": {"on_each_member's_sign": {"agree": 2, "disagree": 0}, "on_each_pair's_order": {"agree": 1, "disagree": 0}, "mean_difference": 0.265, "mean_absolute_difference_as_percent_of_the_mean_size": 10.5, "mean_absolute_difference_in_changes_between_members_as_percent_of_their_mean_size": 69.9}}}, {"quantity": "the lasting energy of the relaxed slab and of all that left it, in eV", "methods_and_checks": ["Single points in VASP on structures from one r²SCAN trajectory for each member, counted from the slab at rest and the projectile far away. All the methods share those structures, and what an impact leaves is partly chance, so their agreement doesn't make a jump between members a trend. No such energy has been checked against a measurement. The periodic cells are small, which can change what leaves and the damage. Such cells were tested against much larger ones with Ar, on a learned potential. Where either cell lost an atom off its top, both lost as many in about 70%. The counts of broken bonds differed by 28% of their mean. Bonds are judged by distance."], "members": [{"member": "a point 0.1 Å from the highest Hf atom", "note": "Its own record lists a doubt.", "r²SCAN": -0.09, "r²SCAN+rVV10": -0.14, "PBEsol": -0.91, "RPBE": -0.3}, {"member": "point 1 of an evenly scattered sequence", "note": "Its own record lists a doubt.", "r²SCAN": -1.24, "r²SCAN+rVV10": -1.32, "PBEsol": -1.96, "RPBE": -1.15}], "agreement": {"margin": 0.3, "all methods": {"on_each_member's_sign": {"agree": 1, "disagree": 0, "too_close_to_tell": 1}, "on_each_pair's_order": {"agree": 1, "disagree": 0}}, "r²SCAN+rVV10 against r²SCAN": {"on_each_member's_sign": {"agree": 1, "disagree": 0, "too_close_to_tell": 1}, "on_each_pair's_order": {"agree": 1, "disagree": 0}, "mean_difference": -0.065, "mean_absolute_difference_as_percent_of_the_mean_size": 9.8, "mean_absolute_difference_in_changes_between_members_as_percent_of_their_mean_size": 2.6}, "PBEsol against r²SCAN": {"on_each_member's_sign": {"agree": 1, "disagree": 0, "too_close_to_tell": 1}, "on_each_pair's_order": {"agree": 1, "disagree": 0}, "mean_difference": -0.77, "mean_absolute_difference_as_percent_of_the_mean_size": 115.8, "mean_absolute_difference_in_changes_between_members_as_percent_of_their_mean_size": 8.7}, "RPBE against r²SCAN": {"on_each_member's_sign": {"agree": 1, "disagree": 0, "too_close_to_tell": 1}, "on_each_pair's_order": {"agree": 1, "disagree": 0}, "mean_difference": -0.06, "mean_absolute_difference_as_percent_of_the_mean_size": 22.6, "mean_absolute_difference_in_changes_between_members_as_percent_of_their_mean_size": 26.1}}}]}